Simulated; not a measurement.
{"reaction": "Rh(C2H4)Cp + HBr → RhH(C2H4)CpBr", "what": "Oxidative addition in the gas: the metal inserts into the Br–H bond of HBr.", "abbreviations": {"Cp": "cyclopentadienyl, C5H5"}, "about": "One reaction of two uncharged molecules in the gas. The first is a precursor for atomic layer or chemical vapour deposition, a fragment of one or the product of its earlier exchanges, and the other a co-reactant, etchant, by-product or radical that it may meet. Such reactions run where doses overlap, and are only analogues of those on a surface. The reaction was listed by rule, so the same pair may react faster in another way, and its molecules may never have been made. Each is taken as a monomer, though some, such as BH3 and many of Al's, dimerise. Formulas show which atoms are joined, and no multiple bonds.", "method": {"program": "PySCF 2.15.1, in Gaussian basis sets with density fitting. Elements beyond Kr have scalar-relativistic core potentials, and lighter ones no relativity.", "search": "The learned potential OrbMol-v2 searched each molecule's shapes, conformers and spins. It sought the path from random guesses with the bonds half made, and by drawing the free molecules together, and followed each saddle down on both sides. Isomers of one complex are taken to interconvert freely.", "structures": "The lowest few forms of each molecule and the lowest path's saddles were relaxed in ωB97X-D3(BJ), in def2-TZVP with def2-SVP on C and H. So were that path's intermediates, and the reactants' complex and the deepest one where the potential binds them by over 34 kJ/mol, in one whole spin. That functional also gave the harmonic vibrations (by finite differences), the dipoles, the Mayer bond orders and the Hirshfeld charges, whose free atoms are spherical, spin-restricted Hartree–Fock ones.", "energies": "Single points on those structures in def2-TZVPD, with no counterpoise correction. ωB97M-V is the main method, and each molecule has the spin that is lowest in it. Open shells are unrestricted, and so is a singlet saddle, pair's complex or molecule with a partly filled d shell, where ωB97X-D3(BJ) finds that lower. Those states were tested for stability only in that functional, from which the others start. The d⁰ molecules of Cr, Ru and Os were tested too, unless a doubt says otherwise, but are taken as open shells only where all four functionals prefer that by 8 kJ/mol or more, since exact exchange favours it. Other singlet molecules are restricted and untested. r²SCAN has no exact exchange, and usually puts barriers too low. Spin–orbit coupling is left out, but for the levels of free O, OH and halogen atoms, which are from separate first-order PBE0 runs in our DFT code.", "CCSD(T)": "On restricted Hartree–Fock orbitals with a frozen core, in def2-TZVPP, plus MP2's change on going to def2-QZVPP. It isn't extrapolated to a complete basis. Transition metals' outer s and p shells, and the d shells of Ga to Br and In to I, are correlated in these valence bases with no counterpoise correction, which overbinds their saddles and complexes (by up to 26 kJ/mol, or 39%, in a few tests in MP2).", "thermal_terms": "Ideal gases at 1 bar, of rigid rotors with unscaled harmonic vibrations, each in one conformer. The entropy of modes under about 100 cm⁻¹ is damped by Grimme's formula. All the methods share these terms.", "rates": "Transition-state theory from the free reactants over each saddle, with Eckart's tunnelling. That is in series with their meeting, as hard spheres 5 Å across, and with the products' parting, by detailed balance with such a meeting (or for a single product, with its falling apart at kT/h). They're forward rates, in the limit of high pressure, with any complex in a steady state. An error of 10 kJ/mol changes one eightfold at 300 °C. The shared entropies' error can be tenfold too, and isn't in the spread."}, "known_errors": ["Against measurements on small molecules, ωB97M-V missed three of our five marks. Its reaction enthalpies are off by 7 kJ/mol on average (8%) in 27 cases with no transition metal, which passed, and by 20 (24%) in 14 with one, which missed. Its 16 rates of abstraction are off threefold on average, which passed. Its 12 other rates are off twentyfold, and their changes between like cases by 106%, which missed. The worst are its only two of transition metals: Ti(NMe2)4 with NH3 is ten million times too slow, for no known reason, and Fe(CO)4 with H2, which changes spin, 20,000 times too fast. Its 20 activation energies are off by 7 kJ/mol (42%), which missed. In that order CCSD(T), which lacks that Ti case, is off by 6%, 16%, elevenfold, eightfold and 21%. Four more cases have no calculated rate. Nearly all the rates are of silanes and germanes, and none is of Mo, W, Ru, Rh or Ir, nor of an exchange between centres, a silylation, an addition to an oxo or a transfer of O.", "In 47 random cases with a rate, most of them small, a separate search from other random starts gave one over ten times higher in 1 (2%), by 300,000 times, and over ten times lower in 2.", "DFT refines only the potential's lowest saddle for a stage, unless that fails. "], "molecules": {"Rh(C2H4)Cp": {"spin": "singlet", "other_spins_over_it_kJ_mol": {"triplet": {"ωB97M-V": 27.5, "PW6B95-D3(BJ)": 28.3, "PBE0-D3(BJ)": 26.4, "r²SCAN-D4": 26.0}}, "charges_e": ["Rh +0.31"], "dipole_D": 0.88, "symmetry_number": 1}, "HBr": {"spin": "singlet", "reacting_bonds": ["Br–H 1.42 Å, order 0.99"], "charges_e": ["Br -0.10"], "dipole_D": 0.95, "symmetry_number": 1}, "RhH(C2H4)CpBr": {"spin": "singlet", "reacting_bonds": ["Rh–Br 2.45 Å, order 0.82", "Rh–H 1.53 Å, order 0.81"], "charges_e": ["Rh +0.35"], "dipole_D": 5.63, "symmetry_number": 1}}, "the_parted_bond_in_the_product": "Br–H 2.66 Å, order 0.02", "reaction_enthalpy_at_298_K_kJ_mol": {"ωB97M-V": -153.6, "PW6B95-D3(BJ)": -150.1, "PBE0-D3(BJ)": -158.4, "r²SCAN-D4": -174.4, "CCSD(T)": -163.2, "range": "24.3 kJ/mol, 15% of their mean size", "signs": "agree"}, "of_which_zero_point_kJ_mol": 14.1, "reaction_entropy_at_298_K_J_mol_K": -146.6, "ωB97M-V_reaction_free_energy_at_1_bar_kJ_mol": {"100 °C": -98.6, "200 °C": -83.6, "300 °C": -68.5, "400 °C": -53.5}, "paths": [{"whole_spin": "singlet", "tries": 88, "path": "The lowest found. A lower one may exist.", "stages": [{"no_barrier": "On the potential the free reactants can fall together into the product with no barrier. ωB97X-D3(BJ) single points at 27 places on that approach, from +9 to -172 kJ/mol over those molecules in their lowest spins, show none over 4 kJ/mol, though one between two of them wouldn't show, and that functional and basis tend to bind more than ωB97M-V does."}], "lowest_complexes_found": [{"what": "the reactants' complex", "enthalpy_over_the_free_reactants_at_298_K_kJ_mol": {"ωB97M-V": -56.3, "PW6B95-D3(BJ)": -53.2, "PBE0-D3(BJ)": -58.6, "r²SCAN-D4": -60.9, "range": "7.7 kJ/mol, 13% of their mean size", "signs": "agree"}, "entropy_at_298_K_J_mol_K": -133.6, "parting": ["Br–H 1.43 Å, order 0.94"], "forming": ["Rh–Br 2.50 Å, order 0.45", "Rh–H 3.18 Å, order 0.00"], "charge_on_the_first_reactants_atoms_e": -0.17}]}], "rates": {"no_saddle": "The methods enter only by the reaction's free energy, so their agreement says nothing of the rate's error.", "°C": [100, 200, 300, 400], "log10_rate_constant_cm3_per_molecule_and_s": {"hard spheres": [-9.5, -9.5, -9.4, -9.4]}, "ωB97M-V_log10_chance_per_collision": [0.0, 0.0, 0.0, 0.0], "ωB97M-V_limited_at_300_°C_by": "the reactants' meeting, so this is only a ceiling, and the need to line up can make the real rate far lower"}, "doubts": ["A single product has to lose its energy in collisions, so at a reactor's low pressure the rate can be far lower, or the product may fall apart in another way."], "run_times": ["search over shapes, conformers and spins, with the learned potential OrbMol-v2, 3 runs (2 to 19 atoms): 14 to 207 s each on 4 vCPUs (AMD EPYC, Intel Xeon).", "ωB97X-D3(BJ) relaxations and vibrations, and single points in four functionals, in PySCF, 2 runs (17 to 19 atoms): 2,237 to 2,670 s each on 8 vCPUs (AMD EPYC).", "ωB97X-D3(BJ) relaxations and vibrations, and single points in four functionals, in PySCF (2 atoms): 10 s on 4 vCPUs (AMD EPYC).", "search for a reaction's path, with the learned potential OrbMol-v2 (19 atoms): 292 s on 16 vCPUs (Intel Xeon).", "ωB97X-D3(BJ) single points along a path, in PySCF (19 atoms): 828 s on 8 vCPUs (Intel Xeon).", "ωB97X-D3(BJ) relaxation of a complex, its vibrations, and single points in four functionals, in PySCF (19 atoms): 1,833 s on 8 vCPUs (Intel Xeon).", "CCSD(T) in a triple-zeta basis, and MP2 in that and a quadruple-zeta one, in PySCF, 2 runs (17 to 19 atoms): 5,157 to 11,892 s each on 32 vCPUs (AMD EPYC).", "CCSD(T) in a triple-zeta basis, and MP2 in that and a quadruple-zeta one, in PySCF (2 atoms): 6 s on 4 vCPUs (AMD EPYC)."]}